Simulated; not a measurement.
{"series": "Adsorption of the compounds MCl4 on chlorinated α-Al₂O₃(0001), with 5.1 terminal Cl and 5.1 bridging OH per nm²", "what_changes": "the central atom M", "about": "These values are gathered from the members' own records, and the series may have further members that aren't given here. A pair of members is compared in the methods that have both. The methods disagree on it if two put it in opposite orders, each by more than any stated margin, and it's otherwise too close to tell if one is within that margin. Signs are counted likewise. A percentage is null where the mean size is within the margin. Agreement between methods doesn't show that they're right.", "quantities": [{"quantity": "adsorption energy, in eV", "methods_and_checks": ["Plane-wave PAW DFT, with one adsorbate in a periodic slab's cell. A learned potential proposed the poses, r²SCAN+rVV10 relaxed the best, and the other functionals took its lowest structure, which they relaxed again on metals and left as it was elsewhere, so another form may be lower in them. Each value is for the lowest structure found in which the adsorbate stays whole, counted from the clean slab and the free adsorbate, and is negative for binding. A member that reacted in every start, or in effect in its lowest structure, is missing. Reactions weren't searched for and no barrier was calculated, so a member with no remark on a lower product may be only metastable too. Members can also differ in their cell, as each one's coverage shows, and unlike surfaces in their slab's thickness and in how fully they're ended."], "members": [{"member": "SiCl4", "note": "0.7 per nm²; no bond to the surface; its class is unchecked against measurements", "r²SCAN+rVV10": -0.23, "rev-vdW-DF2": -0.21, "RPBE-D3": -0.24, "HSE06-D3": -0.32, "ωB97M-V": -0.26}, {"member": "TiCl4", "note": "0.7 per nm²; no bond to the surface; its class is unchecked against measurements", "r²SCAN+rVV10": -0.26, "rev-vdW-DF2": -0.22, "RPBE-D3": -0.27, "HSE06-D3": -0.37, "ωB97M-V": -0.28}, {"member": "ZrCl4", "note": "0.7 per nm²; Zr bonded to the surface's Cl at 2.62 Å; its class is unchecked against measurements", "r²SCAN+rVV10": -0.4, "rev-vdW-DF2": -0.27, "RPBE-D3": -0.12, "HSE06-D3": -0.55, "ωB97M-V": -0.46}, {"member": "HfCl4", "note": "0.7 per nm²; Hf bonded to the surface's Cl at 2.59 Å; its class is unchecked against measurements", "r²SCAN+rVV10": -0.35, "rev-vdW-DF2": -0.22, "RPBE-D3": -0.07, "HSE06-D3": -0.51, "ωB97M-V": -0.42}], "agreement": {"margin": 0.05, "all methods": {"on_each_member's_sign": {"agree": 4, "disagree": 0}, "on_each_pair's_order": {"agree": 0, "disagree": 4, "too_close_to_tell": 2}}, "rev-vdW-DF2 against r²SCAN+rVV10": {"on_each_member's_sign": {"agree": 4, "disagree": 0}, "on_each_pair's_order": {"agree": 1, "disagree": 0, "too_close_to_tell": 5}, "mean_difference": 0.08, "mean_absolute_difference_as_percent_of_the_mean_size": 25.8, "mean_absolute_difference_in_changes_between_members_as_percent_of_their_mean_size": 70.0}, "RPBE-D3 against r²SCAN+rVV10": {"on_each_member's_sign": {"agree": 4, "disagree": 0}, "on_each_pair's_order": {"agree": 0, "disagree": 4, "too_close_to_tell": 2}, "mean_difference": 0.135, "mean_absolute_difference_as_percent_of_the_mean_size": 46.8, "mean_absolute_difference_in_changes_between_members_as_percent_of_their_mean_size": 193.3}, "HSE06-D3 against r²SCAN+rVV10": {"on_each_member's_sign": {"agree": 4, "disagree": 0}, "on_each_pair's_order": {"agree": 4, "disagree": 0, "too_close_to_tell": 2}, "mean_difference": -0.128, "mean_absolute_difference_as_percent_of_the_mean_size": 41.1, "mean_absolute_difference_in_changes_between_members_as_percent_of_their_mean_size": 41.7}, "ωB97M-V against r²SCAN+rVV10": {"on_each_member's_sign": {"agree": 4, "disagree": 0}, "on_each_pair's_order": {"agree": 4, "disagree": 0, "too_close_to_tell": 2}, "mean_difference": -0.045, "mean_absolute_difference_as_percent_of_the_mean_size": 14.5, "mean_absolute_difference_in_changes_between_members_as_percent_of_their_mean_size": 30.0}}}]}